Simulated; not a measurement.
{"material": "amorphous La₅₀Si₂₈Al₂₂ oxide", "family": "silicate, aluminate and oxynitride glasses", "design": {"Al": 22, "Mg": 0, "Sr": 0, "La": 50, "Y": 0, "Sc": 0, "Ta": 0, "Ti": 0, "nitrogen": 0}, "nominal_atomic_percent": {"La": 18.94, "Si": 10.61, "Al": 8.33, "O": 62.12}, "method": "One small cell of this glass, which a learned potential quenched from the melt. r²SCAN in the DFT code relaxed the atoms without spin, in a cell whose volume the potential had set, and HSE06 was run on the result. A gap lies between a cell's highest filled and lowest empty levels at Γ, so tail and defect states count. The formation energy is from the elements' crystals and O₂ and N₂ molecules, with no correction. The quench is many orders of magnitude faster than any real melt's, and the glass has no hydrogen or pores, so a deposited film may be denser or lighter. This composition may crystallise or unmix when it is really melted.", "check_against_measurements": "None of these values has been checked against measurements.", "atoms_in_the_cell": {"Al": 7, "La": 15, "O": 49, "Si": 8}, "shows_crystalline_order": false, "formation_energy_ev_per_atom": -3.391, "r2scan_gap_ev": 4.543, "hse06_gap_ev": 5.715, "relaxation": {"converged": true, "steps": 8, "energy_change_ev": -0.135, "largest_force_left_ev_per_angstrom": 0.029}, "structure_from_the_learned_potential": {"cubic_cell_side_angstrom": 10.491, "positions_angstrom": {"Al": [[9.098, 9.956, 5.855], [10.013, 4.85, 8.103], [6.113, 5.032, 4.179], [7.398, 4.24, 6.784], [9.907, 9.979, 8.852], [4.621, 3.342, 7.751], [3.534, 0.521, 8.627]], "La": [[0.799, 1.28, 0.517], [8.008, 7.334, 8.535], [9.658, 8.589, 1.555], [6.884, 0.792, 8.395], [8.554, 2.662, 3.408], [4.265, 10.106, 1.23], [0.079, 1.975, 6.838], [5.819, 8.242, 5.146], [1.664, 7.712, 7.436], [2.279, 7.77, 3.489], [9.148, 6.418, 4.993], [5.935, 6.947, 1.455], [4.898, 3.34, 0.824], [1.016, 4.489, 2.58], [4.637, 2.147, 4.227]], "O": [[3.882, 1.658, 2.229], [6.721, 1.126, 3.015], [2.868, 0.932, 10.155], [2.173, 5.975, 9.53], [8.133, 8.681, 5.226], [5.835, 7.381, 9.516], [8.408, 6.719, 0.804], [10.165, 6.44, 7.41], [4.692, 9.785, 9.169], [2.395, 0.142, 7.345], [8.275, 9.533, 9.255], [1.445, 6.621, 1.475], [8.385, 0.895, 6.608], [2.124, 8.977, 5.425], [2.069, 1.078, 4.887], [9.041, 5.054, 9.51], [6.413, 1.129, 0.388], [0.562, 2.065, 2.879], [10.408, 7.536, 3.464], [4.506, 8.37, 3.058], [8.882, 0.593, 1.617], [1.681, 3.631, 0.366], [2.88, 4.127, 3.963], [1.361, 10.05, 2.671], [3.866, 5.585, 1.067], [6.891, 9.295, 1.612], [10.197, 9.41, 7.185], [3.783, 3.898, 6.328], [3.653, 3.857, 9.119], [1.046, 3.957, 8.28], [9.098, 3.791, 7.058], [6.789, 4.773, 0.498], [10.165, 1.236, 8.918], [9.917, 4.298, 4.246], [0.373, 9.33, 10.167], [7.352, 6.006, 6.706], [3.976, 7.792, 7.484], [4.383, 10.43, 5.381], [4.708, 5.864, 4.894], [6.339, 3.51, 7.935], [7.02, 6.431, 3.668], [10.087, 0.433, 4.666], [5.632, 3.942, 2.916], [6.951, 3.776, 5.129], [4.626, 1.609, 7.854], [3.361, 8.081, 0.409], [6.333, 8.877, 7.441], [9.187, 4.102, 1.533], [2.181, 6.151, 5.543]], "Si": [[2.741, 6.614, 0.483], [7.252, 0.4, 1.619], [8.382, 5.078, 0.513], [5.12, 8.371, 8.442], [0.912, 0.714, 3.719], [2.129, 4.306, 9.456], [2.836, 10.364, 5.787], [3.318, 5.035, 5.24]]}}, "structure_relaxed_by_dft": {"cubic_cell_side_angstrom": 10.491, "positions_angstrom": {"Al": [[9.114, 9.912, 5.883], [10.006, 4.859, 8.1], [6.109, 5.03, 4.144], [7.36, 4.29, 6.815], [9.914, 10.008, 8.884], [4.61, 3.355, 7.754], [3.514, 0.535, 8.63]], "La": [[0.792, 1.281, 0.535], [8.049, 7.403, 8.514], [9.606, 8.607, 1.629], [6.868, 0.796, 8.41], [8.456, 2.703, 3.365], [4.276, 10.111, 1.22], [0.036, 2.006, 6.799], [5.832, 8.228, 5.133], [1.691, 7.675, 7.424], [2.316, 7.747, 3.469], [9.138, 6.362, 4.998], [5.943, 6.996, 1.404], [4.916, 3.342, 0.805], [0.962, 4.466, 2.609], [4.631, 2.12, 4.216]], "O": [[3.879, 1.678, 2.219], [6.666, 1.034, 3.055], [2.867, 0.936, 10.168], [2.167, 5.983, 9.52], [8.157, 8.645, 5.227], [5.87, 7.44, 9.491], [8.417, 6.755, 0.768], [10.169, 6.441, 7.398], [4.691, 9.808, 9.163], [2.384, 0.124, 7.351], [8.267, 9.632, 9.283], [1.512, 6.546, 1.5], [8.418, 0.884, 6.603], [2.101, 8.958, 5.429], [2.086, 1.055, 4.878], [9.04, 5.065, 9.503], [6.363, 1.133, 0.436], [0.546, 2.026, 2.897], [10.437, 7.397, 3.45], [4.538, 8.406, 3.041], [8.85, 0.665, 1.623], [1.634, 3.641, 0.34], [2.892, 4.135, 3.943], [1.344, 10.027, 2.67], [3.934, 5.585, 1.035], [6.955, 9.277, 1.584], [10.172, 9.346, 7.245], [3.817, 3.903, 6.307], [3.625, 3.853, 9.116], [1.048, 3.98, 8.242], [9.065, 3.809, 7.067], [6.8, 4.788, 0.493], [10.222, 1.255, 8.89], [9.886, 4.206, 4.292], [0.336, 9.386, 10.238], [7.337, 6.054, 6.728], [4.011, 7.807, 7.469], [4.381, 10.409, 5.408], [4.694, 5.872, 4.828], [6.325, 3.518, 7.961], [7.025, 6.426, 3.643], [10.114, 0.358, 4.689], [5.715, 3.865, 2.909], [6.941, 3.824, 5.153], [4.603, 1.624, 7.86], [3.362, 8.064, 0.417], [6.357, 8.942, 7.428], [9.179, 4.156, 1.542], [2.183, 6.124, 5.563]], "Si": [[2.772, 6.583, 0.479], [7.237, 0.393, 1.642], [8.384, 5.112, 0.498], [5.148, 8.414, 8.419], [0.909, 0.686, 3.732], [2.108, 4.312, 9.443], [2.83, 10.339, 5.798], [3.33, 5.028, 5.225]]}}, "run_times": ["a learned potential's quench at 7 K/ps in LAMMPS, 4 melts to a run, 4 runs (399 to 404 atoms): 3,687 to 3,873 s each on 4 vCPUs (Intel Xeon).", "a learned potential's quench of 6 small cells in LAMMPS (79 atoms): 157 s on 4 vCPUs (AMD EPYC).", "r²SCAN relaxation, 6 runs (79 to 82 atoms): 35 to 109 s each on 16 vCPUs (AMD EPYC, Intel Xeon).", "r²SCAN single point, 6 runs (79 to 82 atoms): 6 to 12 s each on 16 vCPUs (AMD EPYC).", "HSE06 single point, 6 runs (79 to 82 atoms): 14 to 19 s each on 16 vCPUs (AMD EPYC)."]}